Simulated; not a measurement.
{"formula": "Tl2BaP4O12", "space_group": "I-4", "property": "elastic stiffness", "method": {"name": "r²SCAN, from the stresses under strains of about 1% with the atoms relaxed, at 0 K", "program": "dft", "known_error": "In our tests of r²SCAN on semiconductors and insulators without moments, the bulk modulus was typically 6% from the measured one (167 crystals), and the shear modulus 4%, mostly too high (57)."}, "notes": ["The constants are the independent ones, in Voigt's notation, with x along a and y in the plane of a and b.", "The first three moduli are a polycrystal's, as Hill's means of Reuss's and Voigt's bounds, and they give the sound speeds and the Debye temperature. The hydrostatic bulk modulus is a single crystal's, in the limit of zero pressure. The minimum conductivity is Cahill's estimate of what vibrations alone would carry in the same solid fully disordered, at high temperature, and isn't the crystal's.", "An elastically stable crystal can still have unstable vibrations.", "The values leave out spin–orbit coupling.", "The remaining notes are on the crystal's structure and ground state.", "The gap in r²SCAN is typically 20 to 30% too narrow, by our tests.", "With spin–orbit coupling a gap in r²SCAN is usually too narrow, so it needn't be nearer the real one than the gap without."], "structure": {"cell": {"a": 7.668, "c": 10.645}, "sites": [["Tl", "4e", 0, 0, 0.1673], ["Ba", "2c", 0, 0.5, 0.25], ["P", "8g", 0.1527, 0.2158, 0.5323], ["O", "8g", 0.0534, 0.8077, 0.5599], ["O", "8g", 0.1233, 0.6866, 0.0414], ["O", "8g", 0.1907, 0.7619, 0.3431]], "relaxed_in": "r²SCAN", "starting_structure": "a guess, made by putting other elements into another crystal's structure, and relaxing or resizing it with learned potentials"}, "values": {"bulk_modulus_GPa": 26.1, "shear_modulus_GPa": 11.7, "young_modulus_GPa": 30.5, "poisson_ratio": 0.31, "elastically_stable": true, "elastic_constants_GPa": {"C11": 48.5, "C12": 8.8, "C13": 18.2, "C33": 48.7, "C44": 7.0, "C66": 16.2, "C16": -2.6}, "density_g_per_cm3": 4.57, "hydrostatic_bulk_modulus_GPa": 25.9, "bulk_modulus_bounds_GPa": [25.9, 26.2], "shear_modulus_bounds_GPa": [10.6, 12.7], "universal_anisotropy_index": 1.0, "bulk_over_shear_modulus": 2.23, "young_moduli_along_x_y_z_GPa": [41.1, 41.1, 37.1], "linear_compressibilities_along_x_y_z_per_TPa": [14.3, 14.3, 9.82], "longitudinal_sound_speed_km_per_s": 3.02, "transverse_sound_speed_km_per_s": 1.6, "mean_sound_speed_km_per_s": 1.79, "debye_temperature_K": 209, "minimum_lattice_thermal_conductivity_W_per_m_K": 0.53}, "ground_state": {"method": "r²SCAN", "program": "dft", "energy_above_hull_meV_per_atom": 0, "magnetic_order": "none"}, "run_times": {"this_property": ["r²SCAN relaxation in a fixed cell for the elastic constants, 5 runs (19 atoms, 4×4×4 k-mesh): from 11 s (2 steps) to 51 s (8 steps) on 16 vCPUs, summing to 2.4 min."]}}